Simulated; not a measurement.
{"subject": "Diffusion of Zn along the coincidence interface of Mo(110) with β-Si3N4(0001)", "series": ["Solutes and the host's own atoms diffusing along the coincidence interface of Mo(110) with β-Si3N4(0001), in which the moving element changes", "Diffusion of Zn along interfaces of Mo (bcc), in which the liner or cap changes"], "method": "Plane-wave PAW r²SCAN, at a cutoff of 510 eV, with no spin–orbit coupling, zero-point energy, tunnelling or entropy. The periodic cell has 202 sites and one defect, 7.7 Å from its images. Its size is fixed, as are the atoms at its second interface, 13.0 Å away through the Mo and 12.1 Å on the other side. The perfect crystal's cell has 128 sites, and meshes that are about as dense. A learned potential proposed the defect's forms and the hops between them, some of several atoms at once, from 4.5 Å into the Mo, where heights are negative, to 1.0 Å beyond the interface. The guest wasn't tried on the sites of the Si3N4 or inside that, where it may lie lower. An optimiser of ours then relaxed on r²SCAN's forces the forms that might be lowest, and the forms and saddles of the lowest routes, aiming at 0.03 eV/Å, on 3 k-points and with a Gaussian smearing of 0.25 eV. Those runs had no spin. It passed by those of the host's hops that the potential, corrected by the case's DFT results, put about 0.3 eV or more under their route's top. For some lesser hop it found only a path that stays under the route's top, and no saddle. Hops in which atoms pass from site to site in a ring round the cell were left out. Each relaxed hop was traced from end to end, in steps that move no atom by more than about 1 Å, so a short one may have no points but its ends and its top. No frequencies were calculated. Each energy is a single point on 24 k-points, with a search for lower electronic states, extrapolated from a smearing of 0.15 eV. There the program solves a few k-points and interpolates to the rest, and the search's trials take a coarser mesh. The other methods are such single points on r²SCAN's deciding structures, on 24 k-points, scaled to their own volume of Mo: PBEsol (480 eV, lengths × 0.9932) and RPBE (480 eV, lengths × 1.008). Lengths, charges and moments are r²SCAN's. A route is a chain of hops that carries Zn on without end, at least partly along the named direction, and its migration barrier is its highest point over that defect's lowest form. A guest and its vacancy or extra atom travel together, within about half the cell's width, so routes on which they part are left out. Each activation energy counts from the lowest state in its own cell, so where the interface binds the mover it can have a higher one than the crystal and still carry more. An activation energy adds the cost of forming that defect from the lowest state of Zn in the same cell, with the host's atoms taken from or given to the perfect crystal.", "known_errors": "In random cases without a gap, a second search, twice as hard and on another potential, changed the easiest direction's value by 0.03 eV on average (2% of the mean value), and by over 0.1 eV in 4 of 32, and the other direction's by 0.02 eV on average (1% of the mean value), and by over 0.1 eV in 3 of 32. In tests, mostly of metals' grain boundaries, a new search in a cell of about twice the area changed the easiest direction's value by 0.15 eV on average (8% of the mean value), and by over 0.1 eV in 7 of 12, and the other direction's by 0.13 eV on average (6% of the mean value), and by over 0.1 eV in 3 of 11. One ordered boundary or interface at 0 K isn't a real one, which is more disordered and has many routes.", "lab_check": "This sort missed its lab check, of activation energies along wires' interfaces. Differences between liners or caps were off by 0.39 eV, or 128% of their measured size. Real liners and caps are often amorphous, and ours are crystals.", "clean_interface": {"method": "r²SCAN", "surface_cells_of_wire_and_partner": [15, 2], "angle_between_their_shortest_lattice_vectors_deg": 19.5, "wire_strain_percent": 0, "partner_principal_strains_percent": [3.6, 1.5], "wire_thickness_A": 13.0, "partner_thickness_A": 12.1, "wire_atoms_in_a_full_layer": 15, "wire_atoms_added_at_the_interface": 0, "wires_outer_layers": [{"atoms": 15, "spacing_from_the_partners_first_layer_A": 1.93}], "pairs_across_the_interface": {"Mo-N": {"shortest_A": 2.11, "within_2.7_A": {"pairs_per_nm2": 15.2, "mean_A": 2.3}}, "Mo-Si": {"shortest_A": 2.39, "within_3.18_A": {"pairs_per_nm2": 18.0, "mean_A": 2.68}}}, "work_of_parting_one_layer_within_the_wire_J_m2": 5.85, "found_by": "learned potentials' searches over translations and the number of the wire's atoms, with the lowest forms relaxed in r²SCAN. The orientation and termination were chosen, and the interface was kept sharp."}, "in_the_perfect_crystal": [{"defect": "Zn on a site", "searched": {"PET-MAD": {"starts": 5, "forms": 1}, "r²SCAN": {"forms": 1}}, "forms": [{"form": "A", "Zn": {"neighbours_A": {"Mo": [2.76, 2.76, 2.76, 2.76, 2.76, 2.76, 2.76, 2.76, 3.11, 3.11, 3.11, 3.11, 3.11, 3.11]}, "next_atom_beyond_those_A": 4.46, "Voronoi_volume_A3": 15.9, "from_the_nearest_Mo_site_A": 0.0, "Bader_charge_e": -0.14}, "over_the_lowest_form_eV": {"r²SCAN": 0.0}}], "lowest_form_over_the_lowest_state_of_Zn_here_eV": {"r²SCAN": 0.0, "PBEsol": 0.0, "RPBE": 0.0}}, {"defect": "Zn in place of Mo, with one Mo vacancy", "searched": {"PET-MAD": {"starts": 25, "forms": 5, "paths": 11}, "r²SCAN": {"forms": 3, "paths": 3}}, "forms": [{"form": "A", "Zn": {"neighbours_A": {"Mo": [2.72, 2.72, 2.72, 2.78, 2.79, 2.79, 2.9, 3.01, 3.01, 3.01, 3.2, 3.21, 3.21]}, "next_atom_beyond_those_A": 4.3, "Voronoi_volume_A3": 17.6, "from_the_nearest_Mo_site_A": 0.16, "Bader_charge_e": -0.15}, "emptiest_Mo_site_before_it_was_emptied": {"neighbours_A": {"Mo": [2.73, 2.73, 2.73, 2.73, 2.73, 2.73, 2.73, 2.73, 3.15, 3.15, 3.15, 3.15, 3.15, 3.15]}, "next_atom_beyond_those_A": 4.46, "Voronoi_volume_A3": 15.6}, "nearest_atom_to_that_site_now_A": 2.57, "Zn_to_that_A": 2.57, "over_the_lowest_form_eV": {"r²SCAN": 0.0}}, {"form": "B", "Zn": {"neighbours_A": {"Mo": [2.75, 2.75, 2.75, 2.75, 2.76, 2.76, 2.76, 2.76, 3.1, 3.1, 3.1, 3.1, 3.12]}, "next_atom_beyond_those_A": 4.43, "Voronoi_volume_A3": 16.2, "from_the_nearest_Mo_site_A": 0.01, "Bader_charge_e": -0.24}, "emptiest_Mo_site_before_it_was_emptied": {"neighbours_A": {"Mo": [2.73, 2.73, 2.73, 2.73, 2.73, 2.73, 2.73, 2.73, 3.15, 3.15, 3.15, 3.15, 3.15, 3.15]}, "next_atom_beyond_those_A": 4.46, "Voronoi_volume_A3": 15.6}, "nearest_atom_to_that_site_now_A": 2.71, "Zn_to_that_A": 3.14, "over_the_lowest_form_eV": {"r²SCAN": 0.38}}], "lowest_form_over_the_lowest_state_of_Zn_here_eV": {"r²SCAN": 2.88, "PBEsol": 2.82, "RPBE": 2.59}, "main_hops": [{"hop": 1, "between_forms": ["A", "A"], "atoms_that_move_A": [["Zn", 2.4]], "Zn_at_the_top": {"neighbours_A": {"Mo": [2.65, 2.65, 2.65, 2.65, 2.65, 2.65]}, "next_atom_beyond_those_A": 3.39, "Voronoi_volume_A3": 19.3, "Bader_charge_e": -0.09}, "top_over_its_two_ends_eV": {"r²SCAN": [0.5, 0.5]}, "top_over_the_lowest_form_eV": {"r²SCAN": 0.5}}, {"hop": 2, "between_forms": ["A", "B"], "atoms_that_move_A": [["Mo", 2.68]], "Mo_at_the_top": {"neighbours_A": {"Mo": [2.63, 2.63, 2.67, 2.69, 2.7], "Zn": [2.68]}, "next_atom_beyond_those_A": 3.25, "Voronoi_volume_A3": 19.2, "Bader_charge_e": 0.14}, "top_over_its_two_ends_eV": {"r²SCAN": [1.48, 1.1]}, "top_over_the_lowest_form_eV": {"r²SCAN": 1.48}}], "lowest_route_in_any_direction": {"hops_in_a_repeat": 5, "repeat_A": 2.74, "highest_hop": 2, "migration_barrier_eV": {"r²SCAN": 1.48, "PBEsol": 1.36, "RPBE": 1.33}}}, {"defect": "Zn as an interstitial, or on a site beside an interstitial Mo atom", "not_calculated": "The learned potential put this defect's forms, and any routes that it found, over 1 eV above another's."}], "at_the_interface": [{"defect": "Zn on a site", "searched": {"PET-MAD": {"starts": 46, "forms": 30}, "r²SCAN": {"forms": 2}}, "forms": [{"form": "A", "Zn": {"height_A": -1.09, "neighbours_A": {"Si": [2.4], "Mo": [2.63, 2.66, 2.68, 2.77, 2.77, 2.78, 2.97, 3.03, 3.05], "N": [3.09]}, "next_atom_beyond_those_A": 3.21, "Voronoi_volume_A3": 15.6, "from_the_nearest_Mo_site_A": 0.08, "Bader_charge_e": -0.28}, "over_the_lowest_form_eV": {"r²SCAN": 0.0}}, {"form": "B", "Zn": {"height_A": -1.07, "neighbours_A": {"Mo": [2.65, 2.69, 2.71, 2.74, 2.75, 2.87, 3.05, 3.07, 3.11, 3.19], "N": [3.0], "Si": [3.22]}, "next_atom_beyond_those_A": 3.46, "Voronoi_volume_A3": 17.7, "from_the_nearest_Mo_site_A": 0.16, "Bader_charge_e": -0.05}, "over_the_lowest_form_eV": {"r²SCAN": 0.06}}], "lowest_form_over_the_lowest_state_of_Zn_here_eV": {"r²SCAN": 0.0, "PBEsol": 0.0, "RPBE": 0.0}}, {"defect": "Zn in place of Mo, with one Mo vacancy", "searched": {"PET-MAD": {"starts": 330, "forms": 320, "paths": 476}, "r²SCAN": {"forms": 23, "paths": 14, "further_tops_looked_at": 6}}, "forms": [{"form": "A", "Zn": {"height_A": -1.13, "neighbours_A": {"Si": [2.34], "Mo": [2.55, 2.75, 2.76, 2.76, 2.83, 2.89, 2.99], "N": [2.94]}, "next_atom_beyond_those_A": 3.17, "Voronoi_volume_A3": 18.3, "from_the_nearest_Mo_site_A": 0.4, "Bader_charge_e": -0.16}, "emptiest_Mo_site_before_it_was_emptied": {"height_A": -0.93, "neighbours_A": {"Mo": [2.62, 2.67, 2.67, 2.76, 2.79, 2.79], "N": [2.64]}, "next_atom_beyond_those_A": 3.09, "Voronoi_volume_A3": 16.9}, "nearest_atom_to_that_site_now_A": 2.39, "Zn_to_that_A": 2.39, "over_the_lowest_form_eV": {"r²SCAN": 0.0}}, {"form": "B", "Zn": {"height_A": -1.1, "neighbours_A": {"Si": [2.41], "Mo": [2.63, 2.67, 2.7, 2.73, 2.76, 2.77, 2.96, 3.02, 3.02], "N": [3.08]}, "next_atom_beyond_those_A": 3.39, "Voronoi_volume_A3": 15.9, "from_the_nearest_Mo_site_A": 0.09, "Bader_charge_e": -0.29}, "emptiest_Mo_site_before_it_was_emptied": {"height_A": -0.87, "neighbours_A": {"N": [2.23, 2.56], "Si": [2.61, 2.66], "Mo": [2.72, 2.78, 2.8, 2.81, 2.84, 2.94]}, "next_atom_beyond_those_A": 3.13, "Voronoi_volume_A3": 14.8}, "nearest_atom_to_that_site_now_A": 2.07, "Zn_to_that_A": 3.15, "over_the_lowest_form_eV": {"r²SCAN": 0.02}}, {"form": "C", "Zn": {"height_A": -1.14, "neighbours_A": {"Si": [2.42], "Mo": [2.61, 2.65, 2.65, 2.72, 2.75, 2.79, 2.92, 3.01]}, "next_atom_beyond_those_A": 3.16, "Voronoi_volume_A3": 16.0, "from_the_nearest_Mo_site_A": 0.09, "Bader_charge_e": -0.34}, "emptiest_Mo_site_before_it_was_emptied": {"height_A": -0.91, "neighbours_A": {"N": [2.32], "Mo": [2.66, 2.7, 2.71, 2.71, 2.72, 2.83, 3.06], "Si": [2.79]}, "next_atom_beyond_those_A": 3.14, "Voronoi_volume_A3": 15.6}, "nearest_atom_to_that_site_now_A": 2.53, "Zn_to_that_A": 3.14, "over_the_lowest_form_eV": {"r²SCAN": 0.91}}, {"form": "D", "Zn": {"height_A": -0.87, "neighbours_A": {"N": [2.39], "Si": [2.6], "Mo": [2.71, 2.71, 2.75, 2.78, 2.81, 2.82, 3.1]}, "next_atom_beyond_those_A": 3.13, "Voronoi_volume_A3": 17.4, "from_the_nearest_Mo_site_A": 0.16, "Bader_charge_e": 0.03}, "emptiest_Mo_site_before_it_was_emptied": {"height_A": -0.87, "neighbours_A": {"N": [2.23, 2.56], "Si": [2.61, 2.66], "Mo": [2.72, 2.78, 2.8, 2.81, 2.84, 2.94]}, "next_atom_beyond_those_A": 3.13, "Voronoi_volume_A3": 14.8}, "nearest_atom_to_that_site_now_A": 2.07, "Zn_to_that_A": 3.08, "over_the_lowest_form_eV": {"r²SCAN": 0.98}}, {"form": "E", "Zn": {"height_A": -1.07, "neighbours_A": {"Mo": [2.65, 2.69, 2.7, 2.72, 2.74, 2.8, 2.94, 3.09, 3.1], "N": [2.82], "Si": [2.89]}, "next_atom_beyond_those_A": 3.43, "Voronoi_volume_A3": 16.7, "from_the_nearest_Mo_site_A": 0.29, "Bader_charge_e": -0.16}, "emptiest_Mo_site_before_it_was_emptied": {"height_A": -1.17, "neighbours_A": {"Si": [2.48], "Mo": [2.54, 2.62, 2.65, 2.7, 2.71, 2.79, 3.01, 3.04, 3.06], "N": [3.11]}, "next_atom_beyond_those_A": 3.2, "Voronoi_volume_A3": 15.3}, "nearest_atom_to_that_site_now_A": 2.37, "Zn_to_that_A": 3.24, "over_the_lowest_form_eV": {"r²SCAN": 1.12}}, {"form": "F", "Zn": {"height_A": -0.98, "neighbours_A": {"N": [2.48], "Si": [2.56], "Mo": [2.68, 2.72, 2.75, 2.8, 2.88, 2.97, 3.0, 3.08]}, "next_atom_beyond_those_A": 3.22, "Voronoi_volume_A3": 17.9, "from_the_nearest_Mo_site_A": 0.2, "Bader_charge_e": 0.05}, "emptiest_Mo_site_before_it_was_emptied": {"height_A": -1.04, "neighbours_A": {"N": [2.29], "Mo": [2.62, 2.62, 2.7, 2.71, 2.8, 2.94, 2.98, 3.04], "Si": [2.67, 2.74]}, "next_atom_beyond_those_A": 3.2, "Voronoi_volume_A3": 15.0}, "nearest_atom_to_that_site_now_A": 2.19, "Zn_to_that_A": 2.61, "over_the_lowest_form_eV": {"r²SCAN": 1.37}}], "lowest_form_over_the_lowest_state_of_Zn_here_eV": {"r²SCAN": 0.96, "PBEsol": 1.07, "RPBE": 0.76}, "main_hops": [{"hop": 1, "between_forms": ["one that isn't listed", "one that isn't listed"], "atoms_that_move_A": [["Mo", 2.71]], "Mo_at_the_top": {"height_A": -1.18, "neighbours_A": {"N": [2.32], "Mo": [2.51, 2.59, 2.72], "Si": [2.58, 2.8], "Zn": [2.68]}, "next_atom_beyond_those_A": 3.09, "Voronoi_volume_A3": 17.4, "Bader_charge_e": 0.36}, "top_over_the_lowest_form_eV": {"r²SCAN": 2.71}}, {"hop": 2, "between_forms": ["C", "E"], "atoms_that_move_A": [["Zn", 3.32]], "Zn_at_the_top": {"height_A": -0.52, "neighbours_A": {"N": [2.01]}, "next_atom_beyond_those_A": 2.48, "Voronoi_volume_A3": 19.4, "Bader_charge_e": 0.22}, "top_over_its_two_ends_eV": {"r²SCAN": [1.81, 1.6]}, "top_over_the_lowest_form_eV": {"r²SCAN": 2.72}}, {"hop": 3, "between_forms": ["D", "F"], "atoms_that_move_A": [["Mo", 3.07]], "Mo_at_the_top": {"height_A": -1.28, "neighbours_A": {"N": [2.32], "Si": [2.44, 2.97], "Mo": [2.47, 2.51, 2.71], "Zn": [2.67]}, "next_atom_beyond_those_A": 3.05, "Voronoi_volume_A3": 17.1, "Bader_charge_e": 0.23}, "top_over_its_two_ends_eV": {"r²SCAN": [1.87, 1.49]}, "top_over_the_lowest_form_eV": {"r²SCAN": 2.86}}], "lowest_route_along_[-111]": {"hops_in_a_repeat": 23, "repeat_A": {"[-111]": 13.64, "[1-12]": 7.72}, "highest_hop": 3, "migration_barrier_eV": {"r²SCAN": 2.86, "PBEsol": 2.98, "RPBE": 2.72}}, "lowest_route_along_[1-12]": {"hops_in_a_repeat": 23, "repeat_A": {"[-111]": 13.64, "[1-12]": 7.72}, "highest_hop": 3, "migration_barrier_eV": {"r²SCAN": 2.86, "PBEsol": 2.98, "RPBE": 2.72}}}, {"defect": "Zn as an interstitial, or on a site beside an interstitial Mo atom", "searched": {"PET-MAD": {"starts": 312, "forms": 98, "paths": 380}, "r²SCAN": {"forms": 9, "paths": 6, "further_tops_looked_at": 3}}, "forms": [{"form": "A", "Zn": {"height_A": 1.14, "neighbours_A": {"N": [2.11, 2.35, 2.44], "Mo": [2.49, 2.78], "Si": [2.63, 2.65]}, "next_atom_beyond_those_A": 2.8, "Voronoi_volume_A3": 15.2, "from_the_nearest_Mo_site_A": 2.48, "Bader_charge_e": 0.55}, "host_atoms_well_off_their_sites": 1, "over_the_lowest_form_eV": {"r²SCAN": 0.0}}, {"form": "B", "Zn": {"height_A": 0.97, "neighbours_A": {"N": [2.36, 2.53, 2.64, 2.9, 2.91], "Mo": [2.56, 2.63, 2.82], "Si": [2.64, 2.86, 2.89, 2.91]}, "next_atom_beyond_those_A": 3.06, "Voronoi_volume_A3": 15.5, "from_the_nearest_Mo_site_A": 2.49, "Bader_charge_e": 0.43}, "host_atoms_well_off_their_sites": 1, "over_the_lowest_form_eV": {"r²SCAN": 0.44}}, {"form": "C", "Zn": {"height_A": 0.49, "neighbours_A": {"N": [2.0, 2.0]}, "next_atom_beyond_those_A": 2.36, "Voronoi_volume_A3": 12.8, "from_the_nearest_Mo_site_A": 1.9, "Bader_charge_e": 0.33}, "host_atoms_well_off_their_sites": 1, "over_the_lowest_form_eV": {"r²SCAN": 1.6}}], "main_hops": [{"hop": 1, "between_forms": ["C", "B"], "atoms_that_move_A": [["Zn", 3.49]], "Zn_at_the_top": {"height_A": 0.37, "neighbours_A": {"N": [1.83]}, "next_atom_beyond_those_A": 2.24, "Voronoi_volume_A3": 13.6, "Bader_charge_e": 0.16}, "top_over_its_two_ends_eV": {"r²SCAN": [1.41, 2.57]}, "top_over_the_lowest_form_eV": {"r²SCAN": 3.01}}], "lowest_route_along_[-111]": {"hops_in_a_repeat": 8, "repeat_A": {"[-111]": 13.64, "[1-12]": 7.72}, "highest_hop": 1, "migration_barrier_eV": {"r²SCAN": 3.01, "PBEsol": 3.18, "RPBE": 2.85}}, "lowest_route_along_[1-12]": {"hops_in_a_repeat": 8, "repeat_A": {"[-111]": 13.64, "[1-12]": 7.72}, "highest_hop": 1, "migration_barrier_eV": {"r²SCAN": 3.01, "PBEsol": 3.18, "RPBE": 2.85}}}], "no_result": "These searches give no activation energy along the interface, since its energies there include the clean cell's own gain.", "run_times": ["search for forms and paths on the learned potential PET-MAD, 25 runs (127 to 203 atoms): 2 to 3,545 s each on 8 vCPUs (AMD EPYC, Intel Xeon).", "search for forms and paths on the learned potential PET-MAD, 2 runs (201 to 203 atoms): 4,660 to 9,204 s each on 16 vCPUs (AMD EPYC, Intel Xeon).", "force constants on the learned potential PET-MAD, from which DFT's optimiser starts, 13 runs (201 to 203 atoms): 53 to 438 s each on 8 vCPUs (AMD EPYC, Intel Xeon).", "r²SCAN relaxations of forms, paths and saddles in the DFT code, 21 runs (201 to 203 atoms): 11 to 223 s each on one H100.", "r²SCAN single point, with a search for lower electronic states, in the DFT code, 20 runs (127 to 203 atoms): 36 to 66 s each on one H100.", "PBEsol stresses of the perfect crystal, for its lattice, in the DFT code (1 atoms): 5 s on 16 vCPUs (AMD EPYC).", "PBEsol single point, with a search for lower electronic states, in the DFT code, 10 runs (127 to 203 atoms): 25 to 35 s each on one H100.", "RPBE stresses of the perfect crystal, for its lattice, in the DFT code (1 atoms): 4 s on 16 vCPUs (AMD EPYC).", "RPBE single point, with a search for lower electronic states, in the DFT code, 10 runs (127 to 203 atoms): 19 to 32 s each on one H100.", "r²SCAN single point, with a search for lower electronic states, in the DFT code (202 atoms): 45 s on one H200.", "PBEsol single point, with a search for lower electronic states, in the DFT code (202 atoms): 24 s on one H200.", "RPBE single point, with a search for lower electronic states, in the DFT code (202 atoms): 27 s on one H200.", "r²SCAN relaxations of forms, paths and saddles in the DFT code, 7 runs (127 to 128 atoms): 427 to 1,299 s each on 8 vCPUs (AMD EPYC 9755).", "r²SCAN single point, with a search for lower electronic states, in the DFT code (128 atoms): 387 s on 16 vCPUs (AMD EPYC).", "PBEsol single point, with a search for lower electronic states, in the DFT code (128 atoms): 217 s on 16 vCPUs (AMD EPYC).", "RPBE single point, with a search for lower electronic states, in the DFT code (128 atoms): 160 s on 16 vCPUs (AMD EPYC)."]}